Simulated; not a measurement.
{"series": "Pairs of a vacancy of O with a defect on a site of La in hexagonal La2O3, at the charge +2", "what_changes": "the partner", "about": "These values are gathered from the members' own records, and the series may have further members that aren't given here. A pair of members is compared in the methods that have both. The methods disagree on it if two put it in opposite orders, each by more than any stated margin, and it's otherwise too close to tell if one is within that margin. Signs are counted likewise. A percentage is null where the mean size is within the margin. Agreement between methods doesn't show that they're right.", "quantities": [{"quantity": "the relaxation volume with the Fermi level tied to the conduction band's edge, in Å³", "methods_and_checks": ["Plane-wave PAW DFT, from supercells' stresses, with each method on its own lattice. Against measurements, and as a share of their mean size, HSE06 missed the volumes of 12 dopants in Si, Ge, GaAs and diamond by 20% on average, the pressure shifts of 16 levels in Si, Ge, GaAs and InP by 19%, and the traceless dipoles of 6 defects in Si and diamond by 26%, with every clear sign right. Most of those levels' shifts are largely the band's own. No other host was checked, and so no oxide or nitride."], "members": [{"member": "Al on a site of La", "HSE06": 0.5, "DD-r²SCAN": -1.9, "r²SCAN": -1.4}, {"member": "Hf on a site of La", "HSE06": -5.6, "DD-r²SCAN": -7.3, "r²SCAN": -7.2}, {"member": "Si on a site of La", "note": "This volume depends on the supercell, as a larger one changed it by +0.8 Å³ in r²SCAN, or 4% of the host's volume per atom."}, {"member": "Y on a site of La", "HSE06": -0.5, "DD-r²SCAN": -2.3, "r²SCAN": -2.0}, {"member": "Zr on a site of La", "HSE06": -5.6, "DD-r²SCAN": -7.1, "r²SCAN": -7.0}]}]}